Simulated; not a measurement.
{"material": "Fd-3m SrPd₂(100) on Cm InGa₃N₄(010) [wurtzite (11-20)]", "family": "metals on semiconductors and insulators", "design": {"substrate": "InGa3N4", "film": "SrPd2", "fit": 1}, "method": "One abrupt interface between two stoichiometric slabs in vacuum, at 0 K, with the film strained to the substrate. Indices are on the axes of each space group's standard setting. Each crystal was relaxed beforehand in r²SCAN+rVV10 in VASP. The learned potential PET-MAD ranked its faces and endings, and with D3 chose the arrangement, and but for magnetic metals and some other magnets set the film's thinning and inner displacements and each slab's far face, which DFT holds as they are. r²SCAN+rVV10 in our DFT code (PAW, 480 eV, dipole correction) relaxed up to 6 Å on each side of the interface, and the same atoms of each slab alone, for up to three pairs of endings. The values are those of the pair with the highest work of separation less the cost of its two cuts, which is the potential's less what the bare slabs gain in DFT. Band edges are those of the unstrained bulk crystals in HSE06, plus any spin–orbit shift from r²SCAN in VASP, lined up by the atoms' potentials in each slab's middle, and followed to the interface along any field there.", "check_against_measurements": {"summary": "The barriers were compared with published measurements on 249 pairs, whatever face was measured and with a pair's two barriers related by its measured gap, and were 0.45 eV off for electrons and 0.53 for holes (root mean square), with the largest misses on wide gaps. Their differences between two substrates under one metal beat predicting none, though for electrons only narrowly without the gaps of over 5 eV, but those between two metals on one substrate didn't: they were 0.44 eV off against 0.38, though 70% of those measured at 0.2 eV or more had the right sign. The works were compared with those of 62 pairs, mostly from liquid drops on ceramics or glass and then raised by 28% (the median by which the solid metals' calculated surface energies exceed their liquids' measured surface tensions), and were 0.76 J/m² too high on average, most of all on nitrides, SiC and diamond, and their differences were worse than predicting none (1.04 against 0.54 J/m²). The dipole is unchecked. Where two metals' barriers were calculated to differ by 0.65 eV or more, the measured difference was typically a third of that, so a ranking of metals is the calculation's, and may not hold in real contacts. The 25 electron barriers that were calculated at 0.6 eV or less, with 1.5 eV or more for holes, were 0.5 eV too low on average. About a fifth of the library was added after this comparison: most of its magnets, ordered alloys and semimetals, every crystal of over 24 atoms, and those with Pr, Nd or a noble gas. Eleven electron barriers with those metals, seven of them Cr's, were then 0.77 eV off, or 0.43 without Cr on BN, which was 2.2 eV too low. Three more were stopped unfinished.", "properties": {"electron barrier": {"bar": "missed, with an error in a change of substrate of 0.63 eV, against a bar of 0.40 and 1.31 for predicting no change", "least_change_taken_as_resolved": "0.65 eV"}, "hole barrier": {"bar": "missed, with an error in a change of substrate of 0.80 eV, against a bar of 0.40 and 1.71 for predicting no change", "least_change_taken_as_resolved": "0.8 eV"}}, "failed": {"a barrier's change between two metals on one substrate": "an error of 0.44 eV, against a bar of 0.40 and 0.38 for predicting no change", "work of separation": "an error in a change of 1.04 J/m², against a bar of 0.45 and 0.54 for predicting no change"}}, "known_limit": "Against measurements of liquid metals on crystals with a gap, this method's works of separation did worse than predicting no change. They are those of ideal, clean faces, and can be many times the measured ones, above all on diamond, SiC and nitrides. Our DFT code often warns that a k-mesh, which is shifted off Γ, lacks the crystal's symmetry. For 107 bulk crystals with that warning, the HSE06 gaps were within 0.1 eV of VASP's. Its effect on the slabs is untested.", "warnings": ["InGa₃N₄ is a small ordered cell, which stands for a crystal whose mixed atoms are usually disordered. Its gap and band edges may differ from a random one's by a few tenths of an eV.", "Nothing tests how far the two crystals would react in time, or whether this interface could be grown. Other faces, endings or oxygen contents can give very different values."], "substrate": {"formula": "InGa3N4", "space_group": "Cm", "lattice_lengths_A": [12.058, 3.263, 5.677], "face": "(010)", "cells_in_the_ending": 1, "outer_planes_before_relaxing": "InGa₃N₄, InGa₃N₄ at 1.6 Å", "on_the_relaxed_bare_face": "each element's outermost atom lies at a depth of 0.0 Å for N, 0.1 Å for In and 0.4 Å for Ga", "hse06_gap_eV": 2.19, "r2scan_rvv10_gap_without_spin_orbit_coupling_eV": 1.36, "spin_orbit_coupling_included": true, "bare_ionisation_energy_eV": 6.17, "bare_electron_affinity_eV": 3.99}, "film": {"formula": "SrPd2", "space_group": "Fd-3m", "lattice_lengths_A": [7.834, 7.834, 7.834], "face": "(100)", "cells_in_the_ending": 1, "outer_planes_before_relaxing": "Pd₂, Sr at 1.0 Å, Pd₂ at 2.0 Å, Sr at 2.9 Å", "on_the_relaxed_bare_face": "each element's outermost atom lies at a depth of 0.0 Å for Pd and 0.3 Å for Sr", "note": "The lattice lengths are the unstrained crystal's, and the bare levels the strained film's.", "bare_work_function_eV": 3.87}, "fit": "2 cells of SrPd₂(100) on 1 of InGa₃N₄(010), with [011] along [001], in 60.5 Å² and 148 atoms; the film is strained by +2.5% and −3.7% in the plane and +1.0% along its normal", "values": {"electron_barrier_eV": 0.72, "hole_barrier_eV": 1.47, "work_of_separation_J_per_m2": 2.07, "shortest_distance_across_A": 2.11, "interface_dipole_eV": -0.84}, "standard_errors": {}, "definitions": {"electron_barrier_eV": "The substrate's conduction edge less the Fermi level.", "hole_barrier_eV": "The Fermi level less the substrate's valence edge.", "work_of_separation_J_per_m2": "The energy to part the interface into two relaxed slabs, with the film still strained.", "shortest_distance_across_A": "The shortest distance between an atom of the substrate and one of the film.", "interface_dipole_eV": "How far joining raises the film's levels against the substrate's, from where a common vacuum level puts them."}, "search": ["the learned potential PET-MAD, with D3's dispersion, relaxed 32 placings of 3 pairs of endings, and has a work of separation of 2.09 J/m² for this one", "InGa₃N₄ ends, before relaxing and in one cell of its face, in InGa₃N₄, InGa₃N₄ at 1.6 Å", "SrPd₂ ends, before relaxing and in one cell of its face, in Pd₂, Sr at 1.0 Å, Pd₂ at 2.0 Å, Sr at 2.9 Å", "InGa₃N₄'s indices are on its ordered cell's axes, and its (010) is the (11-20) face of its parent wurtzite"], "other_endings": ["in the same DFT with SrPd₂ ending in Sr, Pd₂ at 1.0 Å, Sr at 2.0 Å, Pd₂ at 2.9 Å, which ranks 0.39 J/m² behind: electron barrier 0.13 eV, hole barrier 2.06 eV, dipole −1.62 eV and work of separation 1.80 J/m², with a bare work function of 2.49 eV for SrPd₂ and Sr–N nearest across (its joined cell's furthest atom, of Ga, moved 0.63 Å; less sure, for charge in r²SCAN's own bands)", "in the same DFT with SrPd₂ ending in Pd, Sr at 1.0 Å, Pd₂ at 2.0 Å, Sr at 2.9 Å (the cut goes through a plane of Pd₂, and leaves it partly filled, with Pd), which ranks 0.40 J/m² behind: electron barrier 0.62 eV, hole barrier 1.56 eV, dipole −1.51 eV and work of separation 1.86 J/m², with a bare work function of 3.10 eV for SrPd₂ and Pd–N nearest across (its joined cell's furthest atom, of Ga, moved 0.41 Å)"], "bonding": "shortest distance across 2.11 Å (Pd–N, the film's atom first); contacts within 1.17 times their covalent radii and 0.7 Å of both atoms' shortest: Pd–N 3.3 per nm² at 2.11–2.14 Å, Pd–Ga 3.3 per nm² at 2.51 Å, Sr–N 5.0 per nm² at 2.57–2.78 Å, Pd–In 5.0 per nm² at 2.70–3.12 Å, Sr–Ga 5.0 per nm² at 2.94–3.25 Å, Sr–In 1.7 per nm² at 3.28 Å", "structure": {"cell_A": [[5.677, 0.0, 0.0], [0.051, 10.665, 0.0], [0.0, 0.0, 48.0]], "symbols": "In Ga Ga Ga N N N N In Ga Ga Ga N N N N In Ga Ga Ga N N N N In Ga Ga Ga N N N N In Ga Ga Ga N N N N In Ga Ga Ga N N N N In Ga Ga Ga N N N N In Ga Ga Ga N N N N In Ga Ga Ga N N N N In Ga Ga Ga N N N N In Ga Ga Ga N N N N In Ga Ga Ga N N N N In Ga Ga Ga N N N N In Ga Ga Ga N N N N Sr Pd Pd Sr Pd Pd Sr Pd Pd Sr Pd Pd Sr Pd Pd Sr Pd Pd Sr Pd Pd Sr Pd Pd Sr Pd Pd Sr Pd Pd Sr Pd Pd Sr Pd Pd", "substrate_atoms": 112, "positions_from_the_learned_potential_A": [[2.76, 5.26, 7.27], [1.18, 2.55, 7.57], [2.64, 10.59, 7.54], [1.16, 7.87, 7.62], [2.9, 3.23, 7.33], [0.99, 0.77, 7.12], [2.8, 8.75, 7.46], [0.87, 6.09, 7.28], [5.63, 0.02, 8.79], [3.83, 8.04, 8.93], [5.7, 5.36, 8.86], [3.82, 2.66, 8.91], [5.69, 8.57, 8.99], [3.92, 6.1, 8.82], [0.02, 3.35, 8.92], [3.65, 0.7, 8.94], [2.88, 5.35, 10.52], [0.97, 2.7, 10.59], [2.79, 0.01, 10.58], [0.98, 7.96, 10.6], [2.87, 3.22, 10.57], [1.02, 0.77, 10.5], [2.85, 8.67, 10.58], [0.86, 6.0, 10.54], [0.0, 0.0, 12.18], [3.82, 8.04, 12.18], [5.67, 5.35, 12.18], [3.78, 2.62, 12.18], [0.04, 8.54, 12.18], [3.91, 6.12, 12.18], [5.66, 3.35, 12.18], [3.67, 0.67, 12.18], [2.87, 5.33, 13.81], [0.95, 2.71, 13.81], [2.81, 0.02, 13.81], [0.97, 7.96, 13.81], [2.86, 3.21, 13.81], [1.05, 0.78, 13.81], [2.85, 8.68, 13.81], [0.86, 6.0, 13.81], [0.0, 0.0, 15.45], [3.82, 8.04, 15.45], [5.67, 5.35, 15.45], [3.78, 2.62, 15.45], [0.04, 8.54, 15.45], [3.91, 6.12, 15.45], [5.66, 3.35, 15.45], [3.67, 0.67, 15.45], [2.87, 5.33, 17.08], [0.95, 2.71, 17.08], [2.81, 0.02, 17.08], [0.97, 7.96, 17.08], [2.86, 3.21, 17.08], [1.05, 0.78, 17.08], [2.85, 8.68, 17.08], [0.86, 6.0, 17.08], [0.0, 0.0, 18.71], [3.82, 8.04, 18.71], [5.67, 5.35, 18.71], [3.78, 2.62, 18.71], [0.04, 8.54, 18.71], [3.91, 6.12, 18.71], [5.66, 3.35, 18.71], [3.67, 0.67, 18.71], [2.87, 5.33, 20.34], [0.95, 2.71, 20.34], [2.81, 0.02, 20.34], [0.97, 7.96, 20.34], [2.86, 3.21, 20.34], [1.05, 0.78, 20.34], [2.85, 8.68, 20.34], [0.86, 6.0, 20.34], [0.0, 0.0, 21.97], [3.82, 8.04, 21.97], [5.67, 5.35, 21.97], [3.78, 2.62, 21.97], [0.04, 8.54, 21.97], [3.91, 6.12, 21.97], [5.66, 3.35, 21.97], [3.67, 0.67, 21.97], [2.87, 5.33, 23.6], [0.95, 2.71, 23.6], [2.81, 0.02, 23.6], [0.97, 7.96, 23.6], [2.86, 3.21, 23.6], [1.05, 0.78, 23.6], [2.85, 8.68, 23.6], [0.86, 6.0, 23.6], [0.04, 0.02, 25.31], [3.84, 8.04, 25.17], [5.68, 5.34, 25.23], [3.8, 2.63, 25.17], [0.05, 8.56, 25.21], [3.91, 6.11, 25.28], [5.66, 3.33, 25.22], [3.69, 0.68, 25.23], [2.9, 5.37, 26.99], [0.94, 2.69, 26.87], [2.86, 0.05, 26.87], [0.96, 7.99, 26.85], [2.8, 3.26, 26.74], [1.07, 0.76, 27.0], [2.83, 8.71, 26.75], [0.88, 6.03, 26.86], [0.25, 10.6, 28.82], [3.89, 8.09, 28.22], [0.05, 5.28, 28.44], [3.83, 2.66, 28.21], [5.72, 8.55, 28.43], [4.01, 6.2, 28.66], [5.61, 3.39, 28.38], [3.87, 0.77, 28.42], [2.43, 2.21, 40.88], [3.94, 10.2, 39.79], [0.99, 10.21, 39.78], [5.27, 2.21, 38.79], [2.46, 8.87, 37.89], [2.43, 0.88, 37.89], [5.31, 10.21, 36.81], [1.01, 2.21, 35.9], [3.85, 2.21, 35.9], [2.46, 10.19, 34.9], [5.25, 0.89, 33.91], [5.33, 8.89, 33.92], [2.48, 2.16, 32.9], [3.87, 10.16, 32.01], [0.95, 10.32, 31.87], [5.37, 2.49, 30.8], [2.43, 8.73, 30.15], [2.52, 0.71, 30.0], [2.46, 7.54, 40.88], [3.91, 4.87, 39.79], [0.97, 4.88, 39.78], [5.29, 7.54, 38.79], [2.44, 3.53, 37.89], [2.45, 6.21, 37.89], [5.28, 4.87, 36.81], [1.04, 7.54, 35.9], [3.88, 7.54, 35.9], [2.44, 4.86, 34.91], [5.27, 6.23, 33.94], [5.3, 3.55, 33.95], [2.46, 7.53, 32.88], [3.83, 4.87, 32.06], [0.99, 4.95, 32.0], [5.33, 7.55, 30.75], [2.48, 3.4, 30.18], [2.41, 6.0, 30.01]], "relaxed_positions_A": [[2.76, 5.26, 7.27], [1.18, 2.55, 7.57], [2.64, 10.59, 7.54], [1.16, 7.87, 7.62], [2.9, 3.23, 7.33], [0.99, 0.77, 7.12], [2.8, 8.75, 7.46], [0.87, 6.09, 7.28], [5.63, 0.02, 8.79], [3.83, 8.04, 8.93], [5.7, 5.36, 8.86], [3.82, 2.66, 8.91], [5.69, 8.57, 8.99], [3.92, 6.1, 8.82], [0.02, 3.35, 8.92], [3.65, 0.7, 8.94], [2.88, 5.35, 10.52], [0.97, 2.7, 10.59], [2.79, 0.01, 10.58], [0.98, 7.96, 10.6], [2.87, 3.22, 10.57], [1.02, 0.77, 10.5], [2.85, 8.67, 10.58], [0.86, 6.0, 10.54], [0.0, 0.0, 12.18], [3.82, 8.04, 12.18], [5.67, 5.35, 12.18], [3.78, 2.62, 12.18], [0.04, 8.54, 12.18], [3.91, 6.12, 12.18], [5.66, 3.35, 12.18], [3.67, 0.67, 12.18], [2.87, 5.33, 13.81], [0.95, 2.71, 13.81], [2.81, 0.02, 13.81], [0.97, 7.96, 13.81], [2.86, 3.21, 13.81], [1.05, 0.78, 13.81], [2.85, 8.68, 13.81], [0.86, 6.0, 13.81], [0.0, 0.0, 15.45], [3.82, 8.04, 15.45], [5.67, 5.35, 15.45], [3.78, 2.62, 15.45], [0.04, 8.54, 15.45], [3.91, 6.12, 15.45], [5.66, 3.35, 15.45], [3.67, 0.67, 15.45], [2.87, 5.33, 17.08], [0.95, 2.71, 17.08], [2.81, 0.02, 17.08], [0.97, 7.96, 17.08], [2.86, 3.21, 17.08], [1.05, 0.78, 17.08], [2.85, 8.68, 17.08], [0.86, 6.0, 17.08], [0.0, 0.0, 18.71], [3.82, 8.04, 18.71], [5.67, 5.35, 18.71], [3.78, 2.62, 18.71], [0.04, 8.54, 18.71], [3.91, 6.12, 18.71], [5.66, 3.35, 18.71], [3.67, 0.67, 18.71], [2.87, 5.33, 20.34], [0.95, 2.71, 20.34], [2.81, 0.02, 20.34], [0.97, 7.96, 20.34], [2.86, 3.21, 20.34], [1.05, 0.78, 20.34], [2.85, 8.68, 20.34], [0.86, 6.0, 20.34], [0.0, 0.0, 21.97], [3.82, 8.04, 21.97], [5.67, 5.35, 21.97], [3.78, 2.62, 21.97], [0.04, 8.54, 21.97], [3.91, 6.12, 21.97], [5.66, 3.35, 21.97], [3.67, 0.67, 21.97], [2.87, 5.33, 23.6], [0.95, 2.71, 23.6], [2.81, 0.02, 23.6], [0.97, 7.96, 23.6], [2.86, 3.21, 23.6], [1.05, 0.78, 23.6], [2.85, 8.68, 23.6], [0.86, 6.0, 23.6], [0.05, 0.02, 25.32], [3.84, 8.03, 25.17], [5.68, 5.34, 25.23], [3.8, 2.63, 25.18], [0.04, 8.56, 25.2], [3.91, 6.1, 25.28], [5.66, 3.33, 25.21], [3.7, 0.68, 25.22], [2.91, 5.37, 27.0], [0.94, 2.69, 26.87], [2.88, 0.05, 26.88], [0.96, 7.99, 26.85], [2.8, 3.27, 26.73], [1.1, 0.76, 27.0], [2.83, 8.71, 26.75], [0.89, 6.03, 26.85], [0.28, 10.6, 28.82], [3.86, 8.09, 28.24], [0.06, 5.28, 28.43], [3.81, 2.65, 28.22], [5.7, 8.56, 28.42], [4.03, 6.2, 28.65], [5.6, 3.4, 28.37], [3.92, 0.76, 28.4], [2.41, 2.23, 40.9], [3.92, 10.22, 39.81], [0.97, 10.23, 39.8], [5.24, 2.23, 38.81], [2.44, 8.89, 37.91], [2.41, 0.9, 37.9], [5.29, 10.23, 36.83], [0.99, 2.23, 35.91], [3.83, 2.23, 35.91], [2.43, 10.21, 34.92], [5.21, 0.91, 33.92], [5.31, 8.9, 33.93], [2.44, 2.17, 32.9], [3.82, 10.16, 32.03], [0.88, 10.34, 31.86], [5.34, 2.5, 30.79], [2.38, 8.75, 30.14], [2.53, 0.72, 30.0], [2.43, 7.56, 40.9], [3.89, 4.89, 39.81], [0.95, 4.89, 39.8], [5.27, 7.56, 38.81], [2.41, 3.55, 37.91], [2.43, 6.23, 37.9], [5.26, 4.89, 36.83], [1.01, 7.56, 35.91], [3.85, 7.56, 35.91], [2.4, 4.88, 34.92], [5.23, 6.25, 33.95], [5.26, 3.57, 33.97], [2.43, 7.54, 32.89], [3.79, 4.88, 32.07], [0.94, 4.96, 32.02], [5.3, 7.53, 30.74], [2.44, 3.42, 30.17], [2.37, 6.01, 29.99]], "largest_force_eV_per_A": 0.026}, "run_times": ["structure search with the learned potential PET-MAD and D3 (148 atoms): 319 s on 16 vCPUs (Intel Xeon).", "r²SCAN+rVV10 potentials and edges of a bulk crystal in our DFT code (8 atoms): 13 s on 16 vCPUs (AMD EPYC).", "HSE06 band edges of a bulk crystal in our DFT code (8 atoms): 9 s on 16 vCPUs (Intel Xeon).", "r²SCAN+rVV10 relaxation of a slab in our DFT code, 7 runs (36 to 148 atoms): 42 to 1,514 s each on 16 vCPUs (AMD EPYC, Intel Xeon).", "r²SCAN+rVV10 single point of a slab in our DFT code, 3 runs (148 atoms): 204 to 430 s each on 60 vCPUs (AMD EPYC, Intel Xeon).", "r²SCAN+rVV10 single point of a slab in our DFT code, 4 runs (36 to 112 atoms): 37 to 188 s each on 16 vCPUs (AMD EPYC)."]}